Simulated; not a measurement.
{"formula": "Hf(P2S6)2", "space_group": "I4_1/a", "property": "Bader charges", "method": {"name": "r²SCAN, with Bader's analysis of the density", "program": "our DFT code", "known_error": "In our tests on over 100 crystals, our DFT code's and VASP's mean charges of an element differed by 0.01 e in the median, and by about 0.3 e at most, in perchlorates, where our DFT code's match a calculation with all the electrons."}, "notes": ["Sites are numbered by element in the order of the structure's list, and are given only where an element's atoms differ by 0.05 e or more.", "A Bader charge is not an oxidation state: in a salt it's usually smaller, and in an alloy it also counts how the atoms share the space.", "Our own script averages the atoms' charges, and gives any maximum of the density on a bond between two like atoms of a non-metal or metalloid to those atoms.", "The values leave out spin–orbit coupling.", "The remaining notes are on the crystal's structure and ground state.", "The gap in r²SCAN is typically 20 to 30% too narrow, by our tests."], "structure": {"origin_choice": 2, "cell": {"a": 12.894, "c": 9.678}, "sites": [["Hf", "4a", 0, 0.25, 0.125], ["P", "16f", 0.0063, 0.0696, 0.3786], ["S", "16f", 0.0717, 0.4232, 0.5732], ["S", "16f", 0.0724, 0.3638, 0.9037], ["S", "16f", 0.0881, 0.424, 0.2138]], "relaxed_in": "r²SCAN", "starting_structure": "a guess, made by putting other elements into another crystal's structure, and relaxing or resizing it with learned potentials"}, "values": {"mean_charges_e": {"Hf": 2.25, "P": 1.55, "S": -0.7}, "charges_of_unlike_sites_e": {"S1": -0.53, "S2": -0.83, "S3": -0.75}, "mean_basin_volumes_Å3": {"Hf": 12.5, "P": 10.6, "S": 28.4}}, "ground_state": {"method": "r²SCAN", "program": "our DFT code", "energy_above_hull_meV_per_atom": 7, "magnetic_order": "none"}, "run_times": {"this_property": ["Our DFT code, r²SCAN single point with Bader charges (34 atoms, 45 k-points): 21 s on 16 vCPUs (AMD EPYC)."]}}